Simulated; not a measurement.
{"series": "Adsorption of Cl2 on β-Ga₂O₃(010)", "what_changes": "how the surface is ended", "about": "These values are gathered from the members' own records, and the series may have further members that aren't given here. A pair of members is compared in the methods that have both. The methods disagree on it if two put it in opposite orders, each by more than any stated margin, and it's otherwise too close to tell if one is within that margin. Signs are counted likewise. A percentage is null where the mean size is within the margin. Agreement between methods doesn't show that they're right.", "quantities": [{"quantity": "adsorption energy, in eV", "methods_and_checks": ["Plane-wave PAW DFT, with one adsorbate in a periodic slab's cell. A learned potential proposed the poses, r²SCAN+rVV10 relaxed the best, and the other functionals took its lowest structure, which they relaxed again on metals and left as it was elsewhere, so another form may be lower in them. Each value is for the lowest structure found in which the adsorbate stays whole, counted from the clean slab and the free adsorbate, and is negative for binding. A member that reacted in every start, or in effect in its lowest structure, is missing. Reactions weren't searched for and no barrier was calculated, so a member with no remark on a lower product may be only metastable too. Members can also differ in their cell, as each one's coverage shows, and unlike surfaces in their slab's thickness and in how fully they're ended."], "members": [{"member": "bare β-Ga₂O₃(010)", "note": "0.7 per nm²; Cl bonded to the surface's Ga at 2.46 Å; counted from a metastable form of the clean slab; the search also met a lower product of a reaction, at -1.99 eV in r²SCAN+rVV10; its class is unchecked against measurements", "r²SCAN+rVV10": -0.88, "rev-vdW-DF2": -0.77, "RPBE-D3": -0.63, "HSE06-D3": -0.72, "ωB97M-V": -0.56}, {"member": "fluorinated β-Ga₂O₃(010), with 2.9 terminal F and 8.7 bridging F per nm²", "note": "0.7 per nm²; Cl bonded to the surface's Ga at 2.58 Å; counted from a metastable form of the clean slab; its class is unchecked against measurements", "r²SCAN+rVV10": -0.67, "rev-vdW-DF2": -0.53, "RPBE-D3": -0.36, "HSE06-D3": -0.53, "ωB97M-V": -0.54}, {"member": "hydroxylated β-Ga₂O₃(010), with 5.8 terminal OH and 5.8 bridging OH per nm²", "note": "0.7 per nm²; Cl partly bonded to the surface's O at 2.15 Å, hydrogen-bonded; counted from a metastable form of the clean slab; its class is unchecked against measurements", "r²SCAN+rVV10": -0.55, "rev-vdW-DF2": -0.45, "RPBE-D3": -0.39, "HSE06-D3": -0.34, "ωB97M-V": -0.17}], "agreement": {"margin": 0.05, "all methods": {"on_each_member's_sign": {"agree": 3, "disagree": 0}, "on_each_pair's_order": {"agree": 1, "disagree": 0, "too_close_to_tell": 2}}, "rev-vdW-DF2 against r²SCAN+rVV10": {"on_each_member's_sign": {"agree": 3, "disagree": 0}, "on_each_pair's_order": {"agree": 3, "disagree": 0}, "mean_difference": 0.117, "mean_absolute_difference_as_percent_of_the_mean_size": 16.7, "mean_absolute_difference_in_changes_between_members_as_percent_of_their_mean_size": 12.1}, "RPBE-D3 against r²SCAN+rVV10": {"on_each_member's_sign": {"agree": 3, "disagree": 0}, "on_each_pair's_order": {"agree": 2, "disagree": 0, "too_close_to_tell": 1}, "mean_difference": 0.24, "mean_absolute_difference_as_percent_of_the_mean_size": 34.3, "mean_absolute_difference_in_changes_between_members_as_percent_of_their_mean_size": 45.5}, "HSE06-D3 against r²SCAN+rVV10": {"on_each_member's_sign": {"agree": 3, "disagree": 0}, "on_each_pair's_order": {"agree": 3, "disagree": 0}, "mean_difference": 0.17, "mean_absolute_difference_as_percent_of_the_mean_size": 24.3, "mean_absolute_difference_in_changes_between_members_as_percent_of_their_mean_size": 21.2}, "ωB97M-V against r²SCAN+rVV10": {"on_each_member's_sign": {"agree": 3, "disagree": 0}, "on_each_pair's_order": {"agree": 2, "disagree": 0, "too_close_to_tell": 1}, "mean_difference": 0.277, "mean_absolute_difference_as_percent_of_the_mean_size": 39.5, "mean_absolute_difference_in_changes_between_members_as_percent_of_their_mean_size": 75.8}}}]}